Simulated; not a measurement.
{"property": "nucleation of a metal on a surface: a small cluster, flat against heaped", "metal": "Bi", "atoms": 2, "substrate": "bare AlN(10-10)", "series": ["Bi clusters on bare AlN(10-10), by the number of atoms", "Clusters of 2 atoms on bare AlN(10-10), by the metal", "Clusters of 2 Bi atoms, by the substrate"], "slab": "The slab was cut from the bulk crystal, with 4 bilayers and a bare, relaxed back. The lowest 2 are held. Its cell has 96 atoms.", "method": "Plane-wave PAW DFT, with a dipole correction, a 2×2 k-mesh and 0.03 eV of Gaussian smearing, from which the energies are extrapolated to none. r²SCAN+rVV10 (cutoff 510 eV) chose the structures. PBEsol (510 eV) and rev-vdW-DF2 (510 eV) relaxed those again wherever they give a value, with no wider search. All are on r²SCAN+rVV10's lattice. HSE06+D3(BJ) (510 eV) gives single points on r²SCAN+rVV10's structures. In the DFT code each final energy had a search for lower electronic states with collinear spins, which doesn't try every magnetic order. There is no spin–orbit, zero-point or thermal term, and no vibrations were calculated. The free atom is in each method's lowest state, which needn't be the real atom's.", "search": "The learned potentials PET-MAD-S v1.6.0 and PET-OMat-S v1.0.0 (with D3) and a third one relaxed 350 random, grown and altered starts, and any that split or came within 4.3 Å of its periodic image was dropped. r²SCAN+rVV10 at 450 eV on a 1×1 k-mesh shifted off Γ began to relax 10 of their low structures, and went on with 3, of which 1 had the full settings. A potential also chose some of the relaxations' steps, but every structure here ends on DFT's own forces (at most 0.06 eV/Å, or 0.08 in the other relaxed methods).", "definitions": "A cluster is heaped if an atom sits on top of others, or stands over 1.2 Å above one and clearly further from the slab, so an upright one counts. Any other is called flat, and can be tilted, puckered or even three-dimensional. Either may be a saddle. One under which a bond of the slab has parted counts apart, as reacted. Reactions, alloying and defects weren't searched for. But for their difference, the energies are of the lower of flat and heaped, and a positive binding is a gain.", "known_errors": "This method missed our own marks against measurements. In r²SCAN+rVV10, dimers' binding on metals had a median error of 47% (0.09 eV; always guessing the measured median gives 34%), too strong in 6 of 14, with the right sign in 10 of 11 changes over 0.1 eV. Lone atoms' binding, nearly all on metals, had a median error of 26% (0.53 eV; always guessing the measured median gives 15%), too strong in 21 of 26, with the right sign in 48 of 62 changes over 0.1 eV. Whether the flat cluster of six is the lower gave the observed wetting in 50 of 59 pairs, and wrongly said 'wets' in 9 and 'does not wet' in 0, while guessing that metals alone are wetted gets 50. No nitride, silica or passivated face was among these. A search of twice the effort from another seed, on 25 random pairs of this sort, ended over 0.1 eV lower for 8 of 129 structures and as much higher for 1 (by at most 1.2 eV, or 11% of that one's binding against free atoms). It found 6 forms that the first hadn't, and missed 3. With a denser mesh (and a metal one layer thicker) or a wider sheet, the binding per atom of 12 clusters of four against free atoms moved by at most 0.09 eV (2%). Heaped less flat moved by at most 0.11 eV (10% of its mean size), but for one case whose new search missed the lowest heap, by 2.0 eV.", "energies_eV": {"binding per atom, against lone adatoms": {"r²SCAN+rVV10": 0.64, "PBEsol": 0.78, "rev-vdW-DF2": 0.72, "HSE06+D3(BJ)": 0.71}, "binding of the last atom, against a lone adatom": {"r²SCAN+rVV10": 1.29, "PBEsol": 1.57, "rev-vdW-DF2": 1.44, "HSE06+D3(BJ)": 1.42}, "binding per atom, against free atoms": {"r²SCAN+rVV10": 2.67, "PBEsol": 2.98, "rev-vdW-DF2": 2.91, "HSE06+D3(BJ)": 3.02}}, "agreement_on_the_sign": {"binding per atom, against lone adatoms": "all 4 methods agree"}, "forms_not_found": {"heaped": "Of the heaped structures that r²SCAN+rVV10 followed, 2 became flat."}, "structures_in_r²SCAN+rVV10": {"surface_cell_ang": [[10.56, 0.0], [-4.69, 8.77]], "flat": {"shape": "a line", "raised_atoms": 0, "distances_between_neighbours_ang": [3.08], "each_atom's_nearest_in_the_slab_ang": ["N 2.31", "N 2.31"], "heights_over_the_clean_slab's_highest_atom_but_H_ang": [2.06, 2.06], "largest_move_of_a_slab_atom_but_H_ang": 0.28, "bader_charge_e": -0.2, "atoms'_Hirshfeld_moments_muB": [0.0, 0.0], "moment_of_the_cell_muB": 0.0, "highest_filled_and_lowest_empty_level_on_the_mesh_from_the_vacuum_eV": [-4.57, -2.91], "binding_within_the_cluster_lifted_off_and_frozen_eV": 1.77, "binding_of_that_frozen_cluster_to_the_slab_eV": 3.57, "distance_to_its_periodic_image_ang": 8.0, "atoms_from_its_middle_ang": ["Bi 1.36 0.73 0.00", "Bi -1.36 -0.73 0.00"], "nearest_slab_atoms_ang": ["N -0.85 -1.68 -2.05", "N 1.87 -0.23 -2.05", "Al 0.38 2.56 -1.99", "Al -2.34 1.11 -1.99", "Al 0.20 -0.37 -2.91", "Al -2.56 -1.89 -2.88", "Al 2.99 1.08 -2.88"]}}, "states_in_HSE06+D3(BJ)": {"flat": {"moment_of_the_cell_muB": 0.0, "highest_filled_and_lowest_empty_level_on_the_mesh_from_the_vacuum_eV": [-4.81, -2.62]}, "clean slab": {"band_edges_from_the_vacuum_on_a_2x2_mesh_through_Gamma_eV": [-6.3, -2.43]}}, "lone_adatom": {"binding_against_the_free_atom_eV": {"r²SCAN+rVV10": 2.02, "PBEsol": 2.2, "rev-vdW-DF2": 2.19, "HSE06+D3(BJ)": 2.31}, "in_r²SCAN+rVV10": {"each_atom's_nearest_in_the_slab_ang": ["N 2.30"], "heights_over_the_clean_slab's_highest_atom_but_H_ang": [2.06], "largest_move_of_a_slab_atom_but_H_ang": 0.29, "bader_charge_e": -0.09, "atoms'_Hirshfeld_moments_muB": [0.8], "moment_of_the_cell_muB": 1.0, "highest_filled_and_lowest_empty_level_on_the_mesh_from_the_vacuum_eV": [-4.91, -3.34]}}, "free_atom's_unpaired_electrons": {"r²SCAN+rVV10": 3.0, "PBEsol": 3.0, "rev-vdW-DF2": 3.0, "HSE06+D3(BJ)": 3.0}, "clean_slab_in_r²SCAN+rVV10": {"band_edges_from_the_vacuum_on_a_2x2_mesh_through_Gamma_eV": [-5.83, -2.68]}, "run_times": ["relaxations with a learned potential, and not DFT, 5 runs (97 to 98 atoms): 1 to 6 s each on one shared H100.", "search for a cluster's structures on the learned potential PET-MAD-S v1.6.0, 2 runs (97 to 98 atoms): 237 to 507 s each on 8 vCPUs (AMD EPYC).", "search for a cluster's structures on the learned potential PET-OMat-S v1.0.0, 2 runs (97 to 98 atoms): 157 to 367 s each on 8 vCPUs (AMD EPYC, Intel Xeon).", "r²SCAN+rVV10 points of a first look at a cluster, in the DFT code, 9 runs (97 to 98 atoms): 67 to 356 s each on 8 vCPUs (AMD EPYC, AMD EPYC 9755, Intel Xeon).", "r²SCAN+rVV10 points of a first look at a cluster (first steps chosen on PET-MAD-S v1.6.0, corrected to them), in the DFT code, 3 runs (97 to 98 atoms): 99 to 175 s each on 8 vCPUs (AMD EPYC 9755, Intel Xeon).", "r²SCAN+rVV10 points of a first look at a cluster (first steps chosen on PET-OMat-S v1.0.0, corrected to them), in the DFT code, 6 runs (97 to 98 atoms): 115 to 161 s each on 8 vCPUs (AMD EPYC 9755, Intel Xeon).", "r²SCAN+rVV10 points that relax a cluster (first steps chosen on PET-OMat-S v1.0.0, corrected to them), in the DFT code, 2 runs (97 to 98 atoms): 153 to 841 s each on 8 vCPUs (Intel Xeon).", "r²SCAN+rVV10 points that relax a cluster, in the DFT code (98 atoms): 950 s on 8 vCPUs (Intel Xeon).", "r²SCAN+rVV10 points that relax a cluster, with the search for lower states, in the DFT code, 2 runs (97 to 98 atoms): 128 to 227 s each on 16 vCPUs (AMD EPYC, AMD EPYC 9755).", "PBEsol points that relax a cluster, with the search for lower states, in the DFT code, 2 runs (97 to 98 atoms): 84 to 116 s each on 16 vCPUs (Intel Xeon 6975P-C).", "rev-vdW-DF2 points that relax a cluster, with the search for lower states, in the DFT code, 2 runs (97 to 98 atoms): 115 to 120 s each on 16 vCPUs (AMD EPYC 9755, Intel Xeon).", "HSE06+D3(BJ) single point of a cluster on its slab, with the search for lower states, in the DFT code, 2 runs (97 to 98 atoms): 496 to 596 s each on 32 vCPUs (AMD EPYC 9755).", "r²SCAN+rVV10 single points of a cluster lifted off its slab, with the search for lower states, in the DFT code (2 atoms): 82 s on 8 vCPUs (AMD EPYC 9755).", "r²SCAN+rVV10 relaxation of a clean slab (96 atoms): 105 s on 16 vCPUs (AMD EPYC).", "test of whether clusters break a slab's bonds, on the learned potential PET-MAD-S v1.6.0 (100 atoms): 105 s on 4 vCPUs (Intel Xeon).", "test of whether clusters break a slab's bonds, on the learned potential PET-OMat-S v1.0.0 (100 atoms): 83 s on 4 vCPUs (Intel Xeon).", "drawing of a cluster's random starts, 8 runs (97 to 100 atoms): 2 to 5 s each on 4 vCPUs (AMD EPYC, Intel Xeon).", "PBEsol relaxation of a clean slab, 2 runs (96 atoms): 12 to 35 s each on 16 vCPUs (AMD EPYC).", "rev-vdW-DF2 relaxation of a clean slab, 2 runs (96 atoms): 19 to 56 s each on 16 vCPUs (AMD EPYC).", "r²SCAN+rVV10 single point of a clean slab, with the search for lower states, in the DFT code (96 atoms): 53 s on 16 vCPUs (AMD EPYC).", "r²SCAN+rVV10 states of a free atom in the DFT code (1 atoms): 66 s on 8 vCPUs (AMD EPYC).", "r²SCAN+rVV10 single point of a clean slab, for its band edges, in the DFT code (96 atoms): 10 s on one H200.", "PBEsol single point of a clean slab, with the search for lower states, in the DFT code (96 atoms): 61 s on 16 vCPUs (AMD EPYC).", "PBEsol states of a free atom in the DFT code (1 atoms): 16 s on 8 vCPUs (AMD EPYC).", "rev-vdW-DF2 single point of a clean slab, with the search for lower states, in the DFT code (96 atoms): 62 s on 16 vCPUs (AMD EPYC).", "rev-vdW-DF2 states of a free atom in the DFT code (1 atoms): 38 s on 8 vCPUs (AMD EPYC).", "HSE06+D3(BJ) single point of a clean slab, with the search for lower states, in the DFT code (96 atoms): 27 s on one H200.", "HSE06+D3(BJ) states of a free atom in the DFT code (1 atoms): 33 s on 8 vCPUs (AMD EPYC).", "HSE06+D3(BJ) single point of a clean slab, for its band edges, in the DFT code (96 atoms): 9 s on one H100."]}